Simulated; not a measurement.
{"formula": "Mn4GaGe3", "space_group": "R3", "property": "altermagnetism and spin splitting", "method": {"name": "r²SCAN", "program": "dft", "known_error": "Its classing of a given order agreed with a second analysis for all 137 antiferromagnets in our tests, so it is as sure as the calculated order and structure."}, "notes": ["The remaining notes are on the crystal's structure and ground state.", "r²SCAN can give a metal moments that are too large, or that the real one lacks, and can choose the wrong order.", "r²SCAN's large moments on Mn made several metals' volumes over 5% too large in our tests."], "caution": "The crystal's structure or ground state is in some doubt; see the notes after the results.", "structure": {"cell": {"a": 6.872, "c": 8.487}, "sites": [["Mn", "3a", 0, 0, 0], ["Mn", "9b", 0.0182, 0.2605, 0.4737], ["Ga", "3a", 0, 0, 0.6994], ["Ge", "9b", 0.0978, 0.7081, 0.9062]], "relaxed_in": "r²SCAN", "starting_structure": "a guess, made by putting other elements into another crystal's structure, and relaxing or resizing it with learned potentials"}, "values": {"is_altermagnet": false, "largest_spin_moment_within_a_sphere_μB": 3.31}, "ground_state": {"method": "r²SCAN", "program": "dft", "energy_above_hull_meV_per_atom": 90, "magnetic_order": "antiferromagnetic"}, "notes_on_the_results": {"notes": ["In the calculated order, spins are opposed in 1/3 of the Mn1–Mn2 pairs at 2.95 Å and in 1/3 of the Mn2–Mn2 pairs at 3.00 Å. An element's sites are numbered as they come in the structure. The real crystal's pattern can be another.", "It isn't an altermagnet, since a translation takes one spin's atoms to the other's, which makes the two spins' bands the same at every k-point. None of the orders that were searched is one.", "The remaining notes are on the crystal's structure and ground state.", "In its magnetic order, a distortion strains the crystal by up to 1.5% and shifts atoms by up to 0.05 Å, which is averaged out in the structure that is given."]}}